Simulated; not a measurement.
{"formula": "Fe5NiSi2", "space_group": "P-4m2", "property": "magnetic ground state among collinear orders", "method": {"name": "r²SCAN", "program": "dft", "known_error": "On metals of V to Ni other than oxides and halides in our tests, it told rightly whether a magnet has a net moment or is an antiferromagnet in 82 of 96, made strong magnets' net moments 14% too large on average, and gave moments to 13 of 22 that have no magnetic order. Its competing phases and elements may have used any of our builds. Put on one zero, their energies agreed within 0.13 meV per atom in nine of ten, but about one magnetic run in fifty ended in another state."}, "notes": ["The moments are spins alone, and a site's is that within a sphere whose radius is about 0.4 of its atom's shortest bond.", "A label such as Fe1 counts that element's sites, in the structure's order.", "Moments that are too large can reverse the polarisation's sign, as they do in iron.", "In our tests r²SCAN made most magnetic metals' net moments too large, a few by over half. A weak moment can be several times too large, and even a large one may not be real."], "caution": "Some of these results are doubtful; see the notes after them.", "structure": {"cell": {"a": 3.98, "c": 5.596}, "sites": [["Fe", "1a", 0, 0, 0], ["Fe", "1b", 0.5, 0.5, 0], ["Fe", "1c", 0.5, 0.5, 0.5], ["Fe", "2g", 0, 0.5, 0.244], ["Ni", "1d", 0, 0, 0.5], ["Si", "2g", 0, 0.5, 0.7456]], "relaxed_in": "r²SCAN", "starting_structure": "a guess, made by putting other elements into another crystal's structure, and relaxing or resizing it with learned potentials"}, "values": {"magnetic_order": "ferromagnetic", "kind_of_order_is_decided_in_this_method": true, "net_moment_μB_per_formula_unit": 11.73, "magnetisation_T": 1.54, "site_moments_μB": {"Fe1": 2.11, "Fe2": 2.25, "Fe3": 1.91, "Fe4": 2.76, "Ni": 0.5, "Si": -0.06}, "spin_polarisation_at_fermi_level_percent": -37, "list_of_orders": [{"order": "parallel spins", "energy_meV_per_magnetic_atom": 0}, {"order": "spins opposed in none of the Fe1–Fe4 pairs at 2.41 Å, all of the Fe3–Fe4 pairs at 2.45 Å and all of the Fe2–Fe3 pairs at 2.80 Å", "energy_meV_per_magnetic_atom": 79}, {"order": "spins opposed in 1/4 of the Fe1–Fe4 pairs at 2.41 Å, 1/4 of the Fe3–Fe4 pairs at 2.45 Å and none of the Fe2–Fe3 pairs at 2.80 Å", "energy_meV_per_magnetic_atom": 110}, {"order": "spins opposed in all of the Fe1–Fe4 pairs at 2.41 Å, none of the Fe3–Fe4 pairs at 2.45 Å and all of the Fe2–Fe3 pairs at 2.80 Å", "energy_meV_per_magnetic_atom": 288}]}, "ground_state": {"method": "r²SCAN", "program": "dft", "energy_above_hull_meV_per_atom": 0}, "notes_on_the_results": {"notes": ["By their coarse meshes of k-points, the list's energies can be several meV off.", "The polarisation is averaged over about 0.1 eV, and is negative since it favours the minority spin.", "This is the lowest state found from 21 collinear starts. The list's distances and energies, per Fe, are from rougher runs with fewer k-points, on the structure relaxed from parallel spins. With the two compared states relaxed and with the full k-points, the best other state lies 77 meV per Fe higher. The list leaves out further states, from +194 up."]}}